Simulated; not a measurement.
{"formula": "Ta2Mo13", "space_group": "P-1", "property": "Bader charges", "method": {"name": "r²SCAN, with Bader's analysis of the density", "program": "our DFT code", "known_error": "In our tests on over 100 crystals, our DFT code's and VASP's mean charges of an element differed by 0.01 e in the median, and by about 0.3 e at most, in perchlorates, where our DFT code's match a calculation with all the electrons."}, "notes": ["Sites are numbered by element in the order of the structure's list, and are given only where an element's atoms differ by 0.05 e or more.", "A Bader charge is not an oxidation state: in a salt it's usually smaller, and in an alloy it also counts how the atoms share the space.", "Our own script averages the atoms' charges, and gives any maximum of the density on a bond between two like atoms of a non-metal or metalloid to those atoms.", "Electrons between the atoms, as in an electride, count as an atom's unless the density has a maximum there.", "The values leave out spin–orbit coupling."], "values": {"mean_charges_e": {"Ta": 0.61, "Mo": -0.09}, "charges_of_unlike_sites_e": {"Mo1": -0.01, "Mo2": -0.14, "Mo3": -0.14, "Mo4": -0.01, "Mo5": -0.16, "Mo6": -0.09, "Mo7": -0.07}, "mean_basin_volumes_Å3": {"Ta": 15.0, "Mo": 16.1}}, "structure": {"cell": {"a": 5.255, "b": 7.092, "c": 7.081, "alpha": 66.4, "beta": 82.24, "gamma": 82.27}, "sites": [["Ta", "2i", 0.1328, 0.4666, 0.8009], ["Mo", "1a", 0, 0, 0], ["Mo", "2i", 0.0653, 0.7367, 0.3995], ["Mo", "2i", 0.2037, 0.1956, 0.2024], ["Mo", "2i", 0.2658, 0.9326, 0.5995], ["Mo", "2i", 0.3364, 0.6691, 0.0004], ["Mo", "2i", 0.3969, 0.3986, 0.4023], ["Mo", "2i", 0.4693, 0.1314, 0.7999]], "relaxed_in": "r²SCAN", "starting_structure": "a guess, made by putting other elements into another crystal's structure, and relaxing or resizing it with learned potentials"}, "ground_state": {"method": "r²SCAN", "program": "our DFT code", "energy_above_hull_meV_per_atom": 4, "magnetic_order": "none"}, "run_times": {"this_property": ["Our DFT code, r²SCAN single point with Bader charges (15 atoms, 392 k-points): 62 s on 16 vCPUs (Intel Xeon)."]}}